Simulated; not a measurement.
{"material": "I4/mmm MoSi₂(110) on P-3m1 Pd₃P₂S₈(0001)", "family": "metals on semiconductors and insulators", "design": {"substrate": "Pd3P2S8", "film": "MoSi2", "fit": 1}, "method": "One abrupt interface between two stoichiometric slabs in vacuum, at 0 K, with the film strained to the substrate. Indices are on the axes of each space group's standard setting. Each crystal was relaxed beforehand in r²SCAN+rVV10 in VASP. The learned potential PET-MAD ranked its faces and endings, and with D3 chose the arrangement, and but for magnetic metals and some other magnets set the film's thinning and inner displacements and each slab's far face, which DFT holds as they are. r²SCAN+rVV10 in our DFT code (PAW, 480 eV, dipole correction) relaxed up to 6 Å on each side of the interface, and the same atoms of each slab alone, for up to three pairs of endings. The values are those of the pair with the highest work of separation less the cost of its two cuts, which is the potential's less what the bare slabs gain in DFT. Band edges are those of the unstrained bulk crystals in HSE06, plus any spin–orbit shift from r²SCAN in VASP, lined up by the atoms' potentials in each slab's middle, and followed to the interface along any field there.", "check_against_measurements": {"summary": "The barriers were compared with published measurements on 249 pairs, whatever face was measured and with a pair's two barriers related by its measured gap, and were 0.45 eV off for electrons and 0.53 for holes (root mean square), with the largest misses on wide gaps. Their differences between two substrates under one metal beat predicting none, though for electrons only narrowly without the gaps of over 5 eV, but those between two metals on one substrate didn't: they were 0.44 eV off against 0.38, though 70% of those measured at 0.2 eV or more had the right sign. The works were compared with those of 62 pairs, mostly from liquid drops on ceramics or glass and then raised by 28% (the median by which the solid metals' calculated surface energies exceed their liquids' measured surface tensions), and were 0.76 J/m² too high on average, most of all on nitrides, SiC and diamond, and their differences were worse than predicting none (1.04 against 0.54 J/m²). The dipole is unchecked. Where two metals' barriers were calculated to differ by 0.65 eV or more, the measured difference was typically a third of that, so a ranking of metals is the calculation's, and may not hold in real contacts. The 25 electron barriers that were calculated at 0.6 eV or less, with 1.5 eV or more for holes, were 0.5 eV too low on average. About a fifth of the library was added after this comparison: most of its magnets, ordered alloys and semimetals, every crystal of over 24 atoms, and those with Pr, Nd or a noble gas. Eleven electron barriers with those metals, seven of them Cr's, were then 0.77 eV off, or 0.43 without Cr on BN, which was 2.2 eV too low. Three more were stopped unfinished.", "properties": {"electron barrier": {"bar": "missed, with an error in a change of substrate of 0.63 eV, against a bar of 0.40 and 1.31 for predicting no change", "least_change_taken_as_resolved": "0.65 eV"}, "hole barrier": {"bar": "missed, with an error in a change of substrate of 0.80 eV, against a bar of 0.40 and 1.71 for predicting no change", "least_change_taken_as_resolved": "0.8 eV"}}, "failed": {"a barrier's change between two metals on one substrate": "an error of 0.44 eV, against a bar of 0.40 and 0.38 for predicting no change", "work of separation": "an error in a change of 1.04 J/m², against a bar of 0.45 and 0.54 for predicting no change"}}, "known_limit": "Against measurements of liquid metals on crystals with a gap, this method's works of separation did worse than predicting no change. They are those of ideal, clean faces, and can be many times the measured ones, above all on diamond, SiC and nitrides.", "warnings": ["Nothing tests how far the two crystals would react in time, or whether this interface could be grown. Other faces, endings or oxygen contents can give very different values."], "caution": "Some of these results are doubtful; see the notes after them.", "substrate": {"formula": "Pd3P2S8", "space_group": "P-3m1", "lattice_lengths_A": [6.863, 6.863, 7.261], "face": "(0001)", "cells_in_the_ending": 1, "outer_planes_before_relaxing": "S, P at 1.9 Å, S₃ at 3.0 Å", "on_the_relaxed_bare_face": "each element's outermost atom lies at a depth of 0.0 Å for S, 1.9 Å for P and 4.3 Å for Pd", "hse06_gap_eV": 2.52, "r2scan_rvv10_gap_without_spin_orbit_coupling_eV": 1.69, "spin_orbit_coupling_included": true, "bare_ionisation_energy_eV": 7.01, "bare_electron_affinity_eV": 4.49}, "film": {"formula": "MoSi2", "space_group": "I4/mmm", "lattice_lengths_A": [3.198, 3.198, 7.817], "face": "(110)", "cells_in_the_ending": 1, "outer_planes_before_relaxing": "MoSi₂, MoSi₂ at 2.3 Å", "on_the_relaxed_bare_face": "each element's outermost atom lies at a depth of 0.0 Å for Si and 0.1 Å for Mo", "note": "The lattice lengths are the unstrained crystal's, and the bare levels the strained film's.", "bare_work_function_eV": 4.16}, "fit": "7 cells of MoSi₂(110) on 3 of Pd₃P₂S₈(0001), with [2-2-1] along [1-100], in 122.4 Å² and 243 atoms; the film is strained by −0.4% and −0.7% in the plane and +0.2% along its normal", "values": {"electron_barrier_eV": 0.45, "hole_barrier_eV": 2.07, "work_of_separation_J_per_m2": 0.23, "shortest_distance_across_A": 2.42, "interface_dipole_eV": -0.78}, "standard_errors": {}, "definitions": {"electron_barrier_eV": "The substrate's conduction edge less the Fermi level.", "hole_barrier_eV": "The Fermi level less the substrate's valence edge.", "work_of_separation_J_per_m2": "The energy to part the interface into two relaxed slabs, with the film still strained.", "shortest_distance_across_A": "The shortest distance between an atom of the substrate and one of the film.", "interface_dipole_eV": "How far joining raises the film's levels against the substrate's, from where a common vacuum level puts them."}, "search": ["the learned potential PET-MAD, with D3's dispersion, relaxed 32 placings, and has a work of separation of 0.48 J/m² for this one", "Pd₃P₂S₈ ends, before relaxing and in one cell of its face, in S, P at 1.9 Å, S₃ at 3.0 Å", "MoSi₂ ends, before relaxing and in one cell of its face, in MoSi₂, MoSi₂ at 2.3 Å"], "other_endings": [], "bonding": "shortest distance across 2.42 Å (Mo–S, the film's atom first); contacts within 1.17 times their covalent radii and 0.7 Å of both atoms' shortest: Mo–S 2.5 per nm² at 2.42–2.70 Å", "structure": {"cell_A": [[0.0, 11.887, 0.0], [-10.295, -5.944, 0.0], [0.0, 0.0, 50.4]], "symbols": "S P S S S Pd Pd Pd S S S P S S P S S S Pd Pd Pd S S S P S S P S S S Pd Pd Pd S S S P S S P S S S Pd Pd Pd S S S P S S P S S S Pd Pd Pd S S S P S S P S S S Pd Pd Pd S S S P S S P S S S Pd Pd Pd S S S P S S P S S S Pd Pd Pd S S S P S S P S S S Pd Pd Pd S S S P S Mo Si Si Mo Si Si Mo Si Si Mo Si Si Mo Si Si Mo Si Si Mo Si Si Mo Si Si Mo Si Si Mo Si Si Mo Si Si Mo Si Si Mo Si Si Mo Si Si Mo Si Si Mo Si Si Mo Si Si Mo Si Si Mo Si Si Mo Si Si Mo Si Si Mo Si Si Mo Si Si Mo Si Si Mo Si Si Mo Si Si Mo Si Si Mo Si Si Mo Si Si Mo Si Si Mo Si Si Mo Si Si Mo Si Si Mo Si Si Mo Si Si Mo Si Si Mo Si Si Mo Si Si Mo Si Si Mo Si Si Mo Si Si Mo Si Si", "substrate_atoms": 117, "positions_from_the_learned_potential_A": [[-3.44, 1.98, 6.95], [-3.43, 1.99, 8.85], [-3.43, 3.82, 9.92], [-5.02, 1.07, 9.92], [-1.85, 1.07, 9.92], [-1.71, 2.98, 11.27], [-5.15, 2.98, 11.27], [-6.87, 5.94, 11.27], [-6.86, 2.13, 12.62], [-5.28, 4.88, 12.62], [-8.45, 4.88, 12.63], [-6.86, 3.96, 13.69], [-3.43, 1.98, 14.21], [-6.86, 3.96, 15.59], [-3.43, 1.98, 16.12], [-3.43, 3.81, 17.17], [-5.02, 1.07, 17.17], [-1.85, 1.07, 17.17], [-1.72, 2.97, 18.53], [-5.15, 2.97, 18.53], [-6.86, 5.94, 18.53], [-6.86, 2.13, 19.89], [-5.28, 4.88, 19.89], [-8.45, 4.88, 19.89], [-6.86, 3.96, 20.95], [-3.43, 1.98, 21.47], [-6.86, 3.96, 22.85], [-3.43, 1.98, 23.38], [-3.47, 3.81, 24.49], [-5.0, 1.07, 24.5], [-1.83, 1.11, 24.47], [-1.76, 3.0, 25.83], [-5.16, 2.95, 25.88], [-6.86, 5.94, 25.85], [-6.91, 2.02, 27.12], [-5.4, 4.8, 27.39], [-8.54, 4.86, 27.03], [-7.15, 3.82, 28.16], [-8.19, 3.65, 29.87], [-6.87, 7.92, 6.95], [-6.86, -3.96, 8.85], [-6.86, -2.13, 9.92], [-8.45, -4.87, 9.92], [-5.28, 7.01, 9.92], [-5.15, -2.97, 11.27], [-8.58, -2.97, 11.27], [-0.0, 5.94, 11.27], [-10.29, -3.81, 12.62], [-8.71, -1.06, 12.62], [-1.59, 4.88, 12.63], [-10.29, -1.98, 13.69], [-6.86, -3.96, 14.21], [-10.29, -1.98, 15.59], [-6.86, -3.96, 16.12], [-6.86, -2.13, 17.17], [-8.45, 7.01, 17.17], [-5.28, 7.01, 17.17], [-5.15, -2.97, 18.53], [-8.58, -2.97, 18.53], [-0.0, 5.94, 18.53], [-0.0, 2.13, 19.89], [-8.71, -1.07, 19.89], [-1.59, 4.88, 19.89], [-10.29, -1.98, 20.95], [-6.86, -3.96, 21.47], [-10.29, -1.98, 22.85], [-6.86, -3.96, 23.38], [-6.82, -2.15, 24.49], [-8.42, 7.01, 24.49], [-5.27, 7.01, 24.49], [-5.13, 8.89, 25.85], [-8.54, -2.97, 25.83], [-0.02, 5.98, 25.77], [-0.0, 2.18, 27.22], [-8.68, -1.0, 27.14], [-1.66, 4.96, 27.17], [-0.02, 4.07, 28.08], [-10.24, -1.96, 30.11], [-0.0, 7.92, 6.95], [-10.29, 1.99, 8.85], [-10.29, 3.82, 9.92], [-1.59, 7.01, 9.92], [-8.71, 1.07, 9.92], [-8.58, 2.98, 11.27], [-1.72, 8.92, 11.27], [-3.43, 0.0, 11.27], [-3.43, 8.07, 12.62], [-1.85, -1.06, 12.62], [-5.02, -1.06, 12.63], [-3.43, 9.91, 13.69], [-0.0, 7.92, 14.21], [-3.43, 9.91, 15.59], [-0.0, 7.92, 16.12], [-0.0, 9.76, 17.17], [-1.59, 7.01, 17.17], [-8.71, 1.07, 17.17], [-8.58, 2.97, 18.53], [-1.72, 8.92, 18.53], [-3.43, 0.0, 18.53], [-3.43, 8.07, 19.89], [-1.85, -1.07, 19.89], [-5.02, -1.07, 19.89], [-3.43, 9.91, 20.95], [-0.0, 7.92, 21.47], [-3.43, 9.91, 22.85], [-0.0, 7.92, 23.38], [-0.0, 9.76, 24.4], [-1.6, 7.03, 24.43], [-8.72, 1.01, 24.39], [-8.61, 2.92, 25.73], [-1.67, 8.91, 25.79], [-3.38, 0.04, 25.82], [-3.37, 8.04, 27.22], [-1.73, 10.85, 27.15], [-4.97, -1.06, 27.2], [-3.32, 9.93, 28.1], [-3.52, -1.73, 30.1], [-3.39, 8.23, 43.36], [-1.41, 6.52, 43.45], [-5.37, -1.95, 43.45], [-1.92, 9.92, 41.17], [-4.37, 9.07, 41.21], [-2.42, 7.38, 41.21], [-3.4, 8.22, 38.94], [-1.42, 6.52, 38.94], [-5.37, -1.96, 38.95], [-1.92, 9.92, 36.7], [-4.36, 9.07, 36.7], [-2.42, 7.38, 36.7], [-3.38, 8.22, 34.47], [-1.43, 6.52, 34.4], [-5.36, -1.94, 34.45], [-1.95, 9.92, 32.2], [-4.43, 9.03, 32.26], [-2.45, 7.37, 32.15], [-1.92, 3.98, 43.36], [-10.24, -3.67, 43.45], [-3.9, 5.7, 43.45], [-0.45, 5.68, 41.17], [-2.9, 4.82, 41.21], [-0.95, 3.14, 41.21], [-1.93, 3.98, 38.94], [-10.25, -3.67, 38.94], [-3.9, 5.69, 38.95], [-0.45, 5.68, 36.7], [-2.9, 4.82, 36.7], [-0.95, 3.14, 36.7], [-1.93, 3.99, 34.48], [-10.24, -3.67, 34.45], [-3.89, 5.68, 34.43], [-0.44, 5.64, 32.21], [-2.9, 4.81, 32.18], [-0.99, 3.07, 32.27], [-0.45, 11.63, 43.36], [-8.77, 3.97, 43.45], [-2.43, 1.45, 43.45], [-9.28, -4.51, 41.17], [-1.43, 0.58, 41.21], [-9.77, 4.83, 41.21], [-0.46, 11.62, 38.94], [-8.78, 3.97, 38.94], [-2.43, 1.44, 38.95], [-9.28, -4.51, 36.7], [-1.43, 0.57, 36.7], [-9.78, 4.83, 36.69], [-0.46, 11.61, 34.46], [-8.78, 3.97, 34.41], [-2.42, 1.43, 34.43], [-9.28, -4.5, 32.3], [-1.42, 0.56, 32.16], [-9.81, 4.86, 32.17], [-6.33, 4.83, 43.36], [-4.36, 3.12, 43.45], [-8.31, 6.55, 43.45], [-4.86, 6.53, 41.17], [-7.31, 5.67, 41.21], [-5.36, 3.99, 41.21], [-6.34, 4.83, 38.94], [-4.37, 3.12, 38.94], [-8.31, 6.53, 38.95], [-4.87, 6.53, 36.7], [-7.31, 5.67, 36.7], [-5.37, 3.99, 36.7], [-6.34, 4.82, 34.47], [-4.38, 3.13, 34.44], [-8.31, 6.53, 34.44], [-4.87, 6.53, 32.29], [-7.29, 5.71, 32.22], [-5.36, 4.01, 32.18], [-4.86, 0.59, 43.36], [-2.88, -1.12, 43.45], [-6.84, 2.3, 43.45], [-3.39, 2.28, 41.17], [-5.84, 1.43, 41.21], [-3.89, -0.26, 41.21], [-4.87, 0.58, 38.94], [-2.9, -1.13, 38.94], [-6.84, 2.29, 38.95], [-3.4, 2.28, 36.7], [-5.84, 1.43, 36.7], [-3.89, -0.26, 36.7], [-4.87, 0.59, 34.48], [-2.89, -1.13, 34.41], [-6.83, 2.29, 34.42], [-3.39, 2.29, 32.3], [-5.82, 1.43, 32.16], [-3.9, -0.19, 32.22], [-9.27, 1.44, 43.36], [-7.3, -0.27, 43.45], [-0.96, 9.09, 43.45], [-7.81, 3.13, 41.17], [-10.25, 2.28, 41.21], [-8.3, 0.59, 41.21], [-9.28, 1.43, 38.94], [-7.31, -0.28, 38.94], [-0.96, 9.08, 38.95], [-7.81, 3.13, 36.7], [-10.25, 2.27, 36.69], [-8.31, 0.59, 36.69], [-9.28, 1.44, 34.44], [-7.32, -0.26, 34.42], [-0.95, 9.08, 34.41], [-7.81, 3.14, 32.2], [-10.27, 2.25, 32.17], [-8.31, 0.6, 32.16], [-7.8, -2.81, 43.36], [-5.83, 7.37, 43.45], [-9.78, -1.1, 43.45], [-6.34, -1.11, 41.17], [-8.78, -1.97, 41.21], [-6.83, -3.66, 41.21], [-7.81, -2.81, 38.94], [-5.84, 7.37, 38.94], [-9.78, -1.11, 38.95], [-6.34, -1.11, 36.7], [-8.78, -1.97, 36.7], [-6.83, -3.66, 36.71], [-7.79, -2.82, 34.49], [-5.84, 7.37, 34.43], [-9.78, -1.1, 34.41], [-6.32, -1.1, 32.3], [-8.71, -1.96, 32.23], [-6.86, -3.64, 32.17]], "relaxed_positions_A": [[-3.44, 1.98, 6.95], [-3.43, 1.99, 8.85], [-3.43, 3.82, 9.92], [-5.02, 1.07, 9.92], [-1.85, 1.07, 9.92], [-1.71, 2.98, 11.27], [-5.15, 2.98, 11.27], [-6.87, 5.94, 11.27], [-6.86, 2.13, 12.62], [-5.28, 4.88, 12.62], [-8.45, 4.88, 12.63], [-6.86, 3.96, 13.69], [-3.43, 1.98, 14.21], [-6.86, 3.96, 15.59], [-3.43, 1.98, 16.12], [-3.43, 3.81, 17.17], [-5.02, 1.07, 17.17], [-1.85, 1.07, 17.17], [-1.72, 2.97, 18.53], [-5.15, 2.97, 18.53], [-6.86, 5.94, 18.53], [-6.86, 2.13, 19.89], [-5.28, 4.88, 19.89], [-8.45, 4.88, 19.89], [-6.86, 3.96, 20.95], [-3.43, 1.98, 21.47], [-6.86, 3.96, 22.85], [-3.43, 1.98, 23.38], [-3.45, 3.82, 24.44], [-5.01, 1.06, 24.45], [-1.82, 1.1, 24.43], [-1.74, 3.0, 25.8], [-5.15, 2.96, 25.84], [-6.85, 5.93, 25.82], [-6.89, 2.05, 27.1], [-5.37, 4.82, 27.3], [-8.51, 4.86, 27.04], [-7.1, 3.84, 28.2], [-8.11, 3.64, 29.92], [-6.87, 7.92, 6.95], [-6.86, -3.96, 8.85], [-6.86, -2.13, 9.92], [-8.45, -4.87, 9.92], [-5.28, 7.01, 9.92], [-5.15, -2.97, 11.27], [-8.58, -2.97, 11.27], [-0.0, 5.94, 11.27], [-10.29, -3.81, 12.62], [-8.71, -1.06, 12.62], [-1.59, 4.88, 12.63], [-10.29, -1.98, 13.69], [-6.86, -3.96, 14.21], [-10.29, -1.98, 15.59], [-6.86, -3.96, 16.12], [-6.86, -2.13, 17.17], [-8.45, 7.01, 17.17], [-5.28, 7.01, 17.17], [-5.15, -2.97, 18.53], [-8.58, -2.97, 18.53], [0.0, 5.94, 18.53], [0.0, 2.13, 19.89], [-8.71, -1.07, 19.89], [-1.59, 4.88, 19.89], [-10.29, -1.98, 20.95], [-6.86, -3.96, 21.47], [-10.29, -1.98, 22.85], [-6.86, -3.96, 23.38], [-6.84, -2.13, 24.45], [-8.44, 7.01, 24.46], [-5.27, 7.01, 24.45], [-5.13, 8.91, 25.81], [-8.55, -2.96, 25.82], [-0.02, 5.98, 25.75], [-0.01, 2.2, 27.22], [-8.7, -0.99, 27.13], [-1.65, 4.96, 27.13], [-0.04, 4.09, 28.12], [-10.31, -1.87, 30.11], [-0.0, 7.92, 6.95], [-10.29, 1.99, 8.85], [-10.29, 3.82, 9.92], [-1.59, 7.01, 9.92], [-8.71, 1.07, 9.92], [-8.58, 2.98, 11.27], [-1.72, 8.92, 11.27], [-3.43, 0.0, 11.27], [-3.43, 8.07, 12.62], [-1.85, -1.06, 12.62], [-5.02, -1.06, 12.63], [-3.43, 9.91, 13.69], [0.0, 7.92, 14.21], [-3.43, 9.91, 15.59], [0.0, 7.92, 16.12], [0.0, 9.76, 17.17], [-1.59, 7.01, 17.17], [-8.71, 1.07, 17.17], [-8.58, 2.97, 18.53], [-1.72, 8.92, 18.53], [-3.43, 0.0, 18.53], [-3.43, 8.07, 19.89], [-1.85, -1.07, 19.89], [-5.02, -1.07, 19.89], [-3.43, 9.91, 20.95], [0.0, 7.92, 21.47], [-3.43, 9.91, 22.85], [0.0, 7.92, 23.38], [0.02, 9.77, 24.37], [-1.61, 7.02, 24.39], [-8.71, 1.03, 24.37], [-8.57, 2.94, 25.7], [-1.67, 8.93, 25.75], [-3.39, 0.03, 25.78], [-3.37, 8.08, 27.16], [-1.72, 10.86, 27.1], [-4.96, -1.06, 27.18], [-3.3, 9.95, 28.11], [-3.39, -1.77, 30.08], [-3.4, 8.22, 43.46], [-1.42, 6.51, 43.54], [-5.38, -1.95, 43.54], [-1.93, 9.91, 41.27], [-4.38, 9.06, 41.31], [-2.43, 7.37, 41.31], [-3.41, 8.21, 39.04], [-1.43, 6.51, 39.04], [-5.38, -1.97, 39.04], [-1.93, 9.91, 36.77], [-4.38, 9.06, 36.78], [-2.43, 7.37, 36.78], [-3.4, 8.21, 34.53], [-1.44, 6.5, 34.48], [-5.38, -1.96, 34.52], [-1.98, 9.91, 32.28], [-4.43, 9.01, 32.33], [-2.46, 7.34, 32.23], [-1.93, 3.97, 43.46], [-10.25, -3.68, 43.54], [-3.91, 5.69, 43.54], [-0.46, 5.67, 41.27], [-2.91, 4.81, 41.31], [-0.96, 3.13, 41.31], [-1.94, 3.97, 39.04], [-10.26, -3.68, 39.04], [-3.91, 5.68, 39.04], [-0.46, 5.67, 36.77], [-2.91, 4.82, 36.78], [-0.96, 3.13, 36.78], [-1.93, 3.98, 34.54], [-10.25, -3.68, 34.52], [-3.91, 5.67, 34.5], [-0.44, 5.63, 32.28], [-2.92, 4.79, 32.24], [-1.01, 3.07, 32.32], [-0.46, 11.62, 43.46], [-8.78, 3.96, 43.54], [-2.44, 1.44, 43.54], [-9.29, -4.52, 41.27], [-1.44, 0.57, 41.31], [-9.79, 4.83, 41.31], [-0.47, 11.61, 39.04], [-8.79, 3.96, 39.04], [-2.44, 1.43, 39.04], [-9.29, -4.52, 36.78], [-1.44, 0.57, 36.78], [-9.79, 4.82, 36.77], [-0.48, 11.6, 34.52], [-8.79, 3.96, 34.48], [-2.44, 1.43, 34.5], [-9.29, -4.51, 32.35], [-1.44, 0.57, 32.25], [-9.84, 4.84, 32.24], [-6.34, 4.82, 43.46], [-4.37, 3.11, 43.54], [-8.32, 6.54, 43.54], [-4.88, 6.52, 41.27], [-7.32, 5.66, 41.31], [-5.37, 3.98, 41.31], [-6.35, 4.82, 39.04], [-4.38, 3.11, 39.04], [-8.32, 6.53, 39.04], [-4.88, 6.51, 36.78], [-7.32, 5.66, 36.78], [-5.38, 3.97, 36.78], [-6.36, 4.81, 34.53], [-4.37, 3.12, 34.5], [-8.33, 6.52, 34.51], [-4.88, 6.51, 32.35], [-7.3, 5.71, 32.3], [-5.36, 3.99, 32.26], [-4.87, 0.58, 43.46], [-2.9, -1.13, 43.54], [-6.85, 2.29, 43.54], [-3.4, 2.27, 41.27], [-5.85, 1.42, 41.31], [-3.9, -0.27, 41.31], [-4.88, 0.57, 39.04], [-2.91, -1.13, 39.04], [-6.85, 2.28, 39.04], [-3.41, 2.27, 36.78], [-5.86, 1.42, 36.78], [-3.9, -0.27, 36.78], [-4.88, 0.58, 34.55], [-2.91, -1.14, 34.49], [-6.85, 2.28, 34.5], [-3.42, 2.28, 32.35], [-5.84, 1.42, 32.25], [-3.93, -0.23, 32.31], [-9.28, 1.43, 43.46], [-7.31, -0.28, 43.54], [-0.97, 9.08, 43.54], [-7.82, 3.12, 41.27], [-10.26, 2.27, 41.31], [-8.31, 0.58, 41.31], [-9.29, 1.42, 39.04], [-7.32, -0.29, 39.04], [-0.97, 9.07, 39.04], [-7.82, 3.12, 36.78], [-10.26, 2.27, 36.77], [-8.32, 0.58, 36.77], [-9.29, 1.43, 34.5], [-7.32, -0.28, 34.5], [-0.97, 9.07, 34.48], [-7.82, 3.15, 32.26], [-10.29, 2.24, 32.22], [-8.31, 0.58, 32.25], [-7.81, -2.82, 43.46], [-5.84, 7.36, 43.54], [-9.79, -1.11, 43.54], [-6.35, -1.12, 41.27], [-8.79, -1.98, 41.31], [-6.84, -3.66, 41.31], [-7.82, -2.82, 39.04], [-5.85, 7.36, 39.04], [-9.79, -1.12, 39.04], [-6.35, -1.12, 36.78], [-8.79, -1.98, 36.78], [-6.84, -3.67, 36.78], [-7.81, -2.83, 34.55], [-5.85, 7.36, 34.5], [-9.79, -1.11, 34.49], [-6.33, -1.12, 32.35], [-8.73, -1.99, 32.31], [-6.86, -3.66, 32.24]], "largest_force_eV_per_A": 0.079}, "notes_on_the_results": {"warnings": ["The joined cell has rearranged, moving an atom of S in Pd₃P₂S₈ by 1.3 Å, and another search could end elsewhere."]}, "run_times": ["structure search with the learned potential PET-MAD and D3 (243 atoms): 382 s on 16 vCPUs (AMD EPYC).", "r²SCAN+rVV10 potentials and edges of a bulk crystal in our DFT code (13 atoms): 12 s on 16 vCPUs (Intel Xeon).", "HSE06 band edges of a bulk crystal in our DFT code (13 atoms): 12 s on 16 vCPUs (AMD EPYC).", "r²SCAN+rVV10 relaxation of a slab in our DFT code, 3 runs (117 to 243 atoms): 187 to 1,362 s each on 16 vCPUs (Intel Xeon).", "r²SCAN+rVV10 single point of a slab in our DFT code (243 atoms): 542 s on 60 vCPUs (Intel Xeon).", "r²SCAN+rVV10 single point of a slab in our DFT code, 2 runs (117 to 126 atoms): 210 to 223 s each on 16 vCPUs (Intel Xeon)."]}